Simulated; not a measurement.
{"formula": "Gd(CO3)F", "space_group": "P-62m", "property": "effective masses", "method": {"name": "r²SCAN without spin–orbit coupling or phonons, as the bare bands' conductivity masses, averaged over each edge's carriers at 300 K", "program": "The DFT code and BoltzTraP2 26.3.1"}, "notes": ["A carrier's mass is the harmonic mean over directions.", "The distance to the next band is the least at one k-point, among the states within 0.1 eV of the edge.", "A density-of-states mass is that of one band with both spins which would hold as many carriers.", "Spin–orbit coupling on its heavy atoms can change the masses markedly.", "The moments are held in their order, which a real crystal may have lost at 300 K. Another order, even of nearly the same energy, can halve or double a heavy mass.", "Values are capped at 50 mₑ. A heavier mass is only rough, and the interpolation's noise can make it far too light.", "The remaining notes are on the crystal's structure and ground state.", "The gap in r²SCAN is typically 20 to 30% too narrow, by our tests.", "r²SCAN can choose the wrong magnetic order, or give one to a crystal that really has none."], "caution": "Some of these results are doubtful; see the notes after them.", "structure": {"cell": {"a": 6.969, "c": 4.794}, "sites": [["Gd", "3f", 0.3243, 0, 0], ["C", "3g", 0.6033, 0, 0.5], ["O", "3g", 0.4182, 0, 0.5], ["O", "6i", 0.6902, 0, 0.2658], ["F", "1a", 0, 0, 0], ["F", "2c", "1/3", "2/3", 0]], "relaxed_in": "r²SCAN", "starting_structure": "a guess, made by putting other elements into another crystal's structure, and relaxing or resizing it with learned potentials"}, "values": {"electron_mass_mₑ": "over 50", "electron_masses_by_direction_mₑ": {"in the ab plane": "over 50", "along c": "over 50"}, "electron_density_of_states_mass_mₑ": 42, "effective_density_of_conduction_states_at_300_K_per_cm3": 6.9e+21, "conduction_bottom_at": "Γ", "distance_to_the_next_conduction_band_of_its_spin_eV": 0.0, "distance_to_the_conduction_bottom_of_the_other_spin_eV": 1.3, "hole_mass_mₑ": 2.6, "hole_masses_by_direction_mₑ": {"in the ab plane": "over 50", "along c": 0.89}, "hole_density_of_states_mass_mₑ": 6.7, "effective_density_of_valence_states_at_300_K_per_cm3": 4.4e+20, "valence_top_at": "M", "distance_to_the_next_valence_band_of_its_spin_eV": 0.0, "distance_to_the_valence_top_of_the_other_spin_eV": 0.07}, "ground_state": {"method": "r²SCAN", "program": "dft", "energy_above_hull_meV_per_atom": 5, "magnetic_order": "ferromagnetic", "kind_of_order_is_decided_in_this_method": false}, "notes_on_the_results": {"notes": ["Electrons, whose edge lies at Γ: 150 mₑ in the ab plane and 170 along c, with a harmonic mean of 160. Their density-of-states mass, that of one band with both spins which would hold as many carriers as all their valleys do, is 42.1 mₑ. Two bands of one spin meet at the edge, to within 5 meV. The other spin's edge lies about 1.30 eV higher.", "Holes, whose edge lies at M: 76 mₑ in the ab plane and 0.89 along c, with a harmonic mean of 2.61. Their density-of-states mass, that of one band with both spins which would hold as many carriers as all their valleys do, is 6.71 mₑ. At the edge's own wavevector, the next band of its spin lies 0.08 eV lower. Among the states within 0.1 eV of the edge, that vertical distance falls to zero. The other spin's edge lies about 0.07 eV lower.", "HSE06 puts the conduction bottom at L, so the electrons' masses may differ from these.", "The gap of these bands, 3.87 eV, is well under HSE06's, 6.49, so their edges may be other states than the real ones, or have other shapes.", "The conduction bottom is probably gadolinium's empty 4f level, as it chiefly was in 161 of the 162 similar crystals with such heavy electrons whose edges we analysed. The electrons' masses then depend strongly on where that level falls, and in one repeat a second code's was nearly three times as heavy.", "The remaining notes are on the crystal's structure and ground state.", "The magnetic order is undecided, since the lowest states are too close to rank with confidence.", "The gap depends on the order: in r²SCAN and on the same k-points, another state, with opposed spins and no net moment, has a gap that is 0.05 eV wider."], "on_the_method": {"known_error": "We have no test on magnets or on bands as narrow as its electrons', whose masses depend strongly on the functional, and whose real carriers often hop as small polarons."}}, "run_times": {"this_property": ["r²SCAN single point with band energies, 5 runs (18 atoms, 216 k-points, spin-polarised): from 30 s (bands at 35 k-points) to 2.4 min (bands at 320 k-points) on 16 vCPUs, summing to 6.1 min.", "BoltzTraP2, band interpolation and Boltzmann transport (18 atoms, 27 bands, 289 irreducible k-points): 12 s on 4 vCPUs (Intel Xeon).", "Together these used 98 vCPU-minutes."]}}